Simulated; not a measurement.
{"property": "how strain changes a point defect's energies", "host": "crystalline InGaZnO4 with Ga and Zn ordered", "formula": "InGaZnO4", "defect": "Mg on a site of Zn", "symbol": "Mg_Zn", "method": "Plane-wave PAW DFT, in a supercell of 168 sites with one k-point away from Γ, Gaussian smearing of 0.01 eV and no symmetry, at 0 K and without vibrations, dispersion or spin–orbit coupling. Each charge starts from its own lowest site, structure and spin, which a search of many sites, rebonded shapes and random moves had found in r²SCAN and HSE06, without strain and with an older build. HSE06 relaxed the atoms to 0.005 eV/Å without strain, and to 0.01 at each strain of the series. DD-r²SCAN and r²SCAN each moved the atoms again, without strain. Each method has its own lattice and elastic constants, and its cutoff's middle is 510 eV in HSE06, 570 eV in DD-r²SCAN and 570 eV in r²SCAN. DD-r²SCAN is a dielectric-dependent global hybrid on r²SCAN, whose 24.7% of exact exchange is the inverse of r²SCAN's optical permittivity. Each relaxed cell was searched for lower electronic states. A strained one starts from the unstrained structure and magnetic order, so another form may come lower under strain. Dipoles come from the stress less the perfect supercell's, averaged over the defect's own symmetry.", "known_error": "Against measurements, and as a share of their mean size, HSE06 missed the volumes of 12 dopants in Si, Ge, GaAs and diamond by 20% on average, the pressure shifts of 16 levels in Si, Ge, GaAs and InP by 19%, and the traceless dipoles of 6 defects in Si and diamond by 26%, with every clear sign right. Most of those levels' shifts are largely the band's own. No other host was checked, and so no oxide or nitride.", "definitions": "Strain and stress are positive in tension. The conventional cell's a lies along x and its b in the plane of x and y, and tensors are listed as xx, yy, zz, yz, xz and xy. The elastic dipole is minus the formation energy's slope in the strain, with the atoms' chemical potentials fixed. The relaxation volume is that energy's slope in the pressure, where 1 Å³ is 6.24 meV/GPa. It's the crystal's change of volume at a fixed number of sites. An atom's listed neighbours are only its nearest, and may leave out bonds that are over about a tenth longer. Under biaxial strain the crystal is a film on the named plane with a free face, and under uniaxial stress a bar along the named direction with free sides, both by linear elasticity. The values hold only for the printed form and its copies under the host's symmetry. Any form on an unlike site or along an unlike bond wasn't strained, though it can lie close in energy and have slopes of the other sign.", "notes": [], "host_crystal": {"space_group": "P2/m", "a_b_c_Å": {"HSE06": [5.751, 3.292, 8.862], "DD-r²SCAN": [5.718, 3.272, 8.774], "r²SCAN": [5.758, 3.296, 8.828]}, "β_in_HSE06_degrees": 103.1, "volume_per_atom_Å3": {"HSE06": 11.67, "DD-r²SCAN": 11.42, "r²SCAN": 11.65}, "bulk_modulus_GPa": {"HSE06": 171, "DD-r²SCAN": 189, "r²SCAN": 176}, "elastic_constants_in_HSE06_GPa": {"C11": 278, "C12": 146, "C13": 133, "C15": 8, "C22": 283, "C23": 132, "C25": -10, "C33": 206, "C35": 2, "C44": 73, "C46": -11, "C55": 71, "C66": 66}, "band_gap_eV": {"HSE06": 3.03, "DD-r²SCAN": 4.2, "r²SCAN": 1.79}, "gap_under_pressure_meV_per_GPa": {"HSE06": 23.1, "DD-r²SCAN": 23.0, "r²SCAN": 19.7}}, "states": [{"charge": 0, "net_spin_μB": 0, "structure_in_HSE06": {"point_group_within_0.1_Å": "m", "in_words": "One Mg has 4 O at 1.97 to 2.00 Å and 1 O at 2.23 Å, and lies on a site of Zn, which in the perfect crystal has 5 neighbours at a mean 2.06 Å.", "nearest_atoms_Å": ["Mg 0.00 0.00 0.00", "O -1.03 -1.65 0.32", "O -1.03 1.65 0.32", "O 1.98 0.00 0.21", "O 0.04 0.00 -2.00", "O -0.10 0.00 2.23"]}, "Bader_charges_and_volumes_in_HSE06": "Mg +1.75 e and 4.8 Å³; the perfect host's Ga +1.99 e and 8.0 Å³; the perfect host's In +1.98 e and 11.6 Å³; the perfect host's O -1.33 e and 13.1 Å³; the perfect host's Zn +1.35 e and 9.8 Å³", "elastic_dipole_eV": {"HSE06": [-0.1, -0.5, -1.3, 0.0, 0.3, 0.0], "DD-r²SCAN": [0.0, -0.4, -1.2, 0.0, 0.3, 0.0], "r²SCAN": [0.1, -0.3, -1.0, 0.0, 0.2, 0.0]}, "relaxation_volume_Å3": {"HSE06": -0.8, "DD-r²SCAN": -0.6, "r²SCAN": -0.5}, "slopes_of_the_formation_energy": {"meV_per_%_of_biaxial_strain": {"(0 0 1)": {"HSE06": -11, "DD-r²SCAN": -11, "r²SCAN": -10}}, "meV_per_%_of_strain_under_uniaxial_stress": {"[1 0 0]": {"HSE06": -6, "DD-r²SCAN": -6, "r²SCAN": -6}}}}], "agreement_of_the_methods": "Each of the defect's volumes and slopes has 3 methods. Of the 2 that aren't close to zero, they agree on every sign, and their range is a median 23% of the largest size.", "series_in_HSE06": {"hydrostatic_pressure": {"volume_change_%": [-1.5, 0.0, 1.5], "pressure_GPa": [2.68, 0.0, -2.45], "band_gap_eV": [3.092, 3.032, 2.974], "charge_0": {"change_in_formation_energy_meV": [-13, 0, 12], "mean_distance_from_Mg_to_its_4_nearest_O_Å": [1.972, 1.985, 1.997]}}, "biaxial_strain_on_(0 0 1)": {"strain_%": [-2.0, -1.0, 0.0, 1.0, 2.0], "stress_GPa": [-5.47, -2.64, 0.0, 2.47, 4.77], "volume_change_per_unit_strain": 0.71, "band_gap_eV": [3.303, 3.166, 3.032, 2.904, 2.783], "charge_0": {"change_in_formation_energy_meV": [28, 13, 0, -10, -16], "mean_distance_from_Mg_to_its_4_nearest_O_Å": [1.961, 1.973, 1.985, 1.995, 2.006]}}, "uniaxial_stress_along_[1 0 0]": {"strain_%": [-1.0, 0.0, 1.0], "stress_GPa": [-1.73, 0.0, 1.7], "volume_change_per_unit_strain": 0.24, "band_gap_eV": [3.063, 3.032, 3.002], "charge_0": {"change_in_formation_energy_meV": [6, 0, -6], "mean_distance_from_Mg_to_its_4_nearest_O_Å": [1.98, 1.985, 1.989]}}}, "run_times": ["HSE06 relaxation and search for lower states of the perfect supercell, in the DFT code (168 atoms): 39 s on one H100.", "HSE06 relaxation and search for lower states, in the DFT code (168 atoms): 33 s on one H200.", "HSE06 relaxations and searches for lower states under strain of the perfect supercell, in the DFT code, 3 runs (168 atoms): 62 to 110 s each on one H200.", "HSE06 relaxations and searches for lower states under strain, in the DFT code (168 atoms): 219 s on one H200.", "DD-r²SCAN relaxation and search for lower states of the perfect supercell, in the DFT code (168 atoms): 48 s on one H200.", "DD-r²SCAN relaxation and search for lower states, in the DFT code (168 atoms): 42 s on one H200.", "r²SCAN relaxation and search for lower states of the perfect supercell, in the DFT code (168 atoms): 88 s on 16 vCPUs (AMD EPYC).", "r²SCAN relaxation and search for lower states, in the DFT code (168 atoms): 93 s on 16 vCPUs (AMD EPYC)."]}